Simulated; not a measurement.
{"formula": "Ca2Mn7P4", "space_group": "Pmn2_1", "property": "magnetic ground state among collinear orders", "method": {"name": "r²SCAN", "program": "dft", "known_error": "On metals of V to Ni other than oxides and halides in our tests, it told rightly whether a magnet has a net moment or is an antiferromagnet in 82 of 96, made strong magnets' net moments 14% too large on average, and gave moments to 13 of 22 that have no magnetic order. Its competing phases and elements may have used any of our builds. Put on one zero, their energies agreed within 0.13 meV per atom in nine of ten, but about one magnetic run in fifty ended in another state."}, "notes": ["The moments are spins alone, and a site's is that within a sphere whose radius is about 0.4 of its atom's shortest bond.", "A label such as Mn1 counts that element's sites, in the structure's order.", "Plain r²SCAN's moments in the antiferromagnetic metals that we tested were about right where the measured ones are large, but 1 to 2 μB too high where those are about 2 μB or less. Plain r²SCAN also gives moments, small or large, to many metals that have no magnetic order.", "r²SCAN's large moments on Mn made several metals' volumes over 5% too large in our tests."], "caution": "Some of these results are doubtful; see the notes after them.", "values": {"magnetic_order": "antiferromagnetic", "kind_of_order_is_decided_in_this_method": true, "net_moment_μB_per_formula_unit": 0.0, "site_moments_μB": {"Mn1": [3.32, -3.32], "Mn2": [3.36, -3.36], "Mn3": [3.31, -3.31], "Mn4": [3.16, -3.16], "Mn5": [3.1, -3.1], "Mn6": [3.34, -3.34], "Mn7": [3.58, -3.58]}, "list_of_orders": [{"order": "spins opposed in none of the Mn5–Mn6 pairs at 2.60 Å, all of the Mn2–Mn4 pairs at 2.61 Å, all of the Mn1–Mn7 pairs at 2.65 Å, all of the Mn1–Mn5 pairs at 2.66 Å and all of the Mn3–Mn6 pairs at 2.70 Å", "energy_meV_per_magnetic_atom": -175}, {"order": "the ground state's order (spins opposed in all of the Mn5–Mn6 pairs at 2.60 Å, all of the Mn2–Mn4 pairs at 2.61 Å, all of the Mn1–Mn7 pairs at 2.65 Å, all of the Mn1–Mn5 pairs at 2.66 Å and all of the Mn3–Mn6 pairs at 2.70 Å)", "energy_meV_per_magnetic_atom": -169}, {"order": "spins opposed in all of the Mn5–Mn6 pairs at 2.60 Å, all of the Mn2–Mn4 pairs at 2.61 Å, all of the Mn1–Mn7 pairs at 2.65 Å, all of the Mn1–Mn5 pairs at 2.66 Å and none of the Mn3–Mn6 pairs at 2.70 Å", "energy_meV_per_magnetic_atom": -169}, {"order": "parallel spins", "energy_meV_per_magnetic_atom": 0}]}, "structure": {"cell": {"a": 3.81, "b": 9.851, "c": 10.999}, "sites": [["Ca", "2a", 0, 0.0681, 0], ["Ca", "2a", 0, 0.4341, 0.2145], ["Mn", "2a", 0, 0.0959, 0.6824], ["Mn", "2a", 0, 0.1842, 0.4323], ["Mn", "2a", 0, 0.4036, 0.9213], ["Mn", "2a", 0, 0.4358, 0.5124], ["Mn", "2a", 0, 0.7476, 0.0919], ["Mn", "2a", 0, 0.7621, 0.321], ["Mn", "2a", 0, 0.8326, 0.7394], ["P", "2a", 0, 0.0099, 0.2865], ["P", "2a", 0, 0.3394, 0.7129], ["P", "2a", 0, 0.6525, 0.8946], ["P", "2a", 0, 0.6898, 0.5347]], "relaxed_in": "r²SCAN", "starting_structure": "a guess, made by putting other elements into another crystal's structure, and relaxing or resizing it with learned potentials"}, "ground_state": {"method": "r²SCAN", "program": "dft", "energy_above_hull_meV_per_atom": 94}, "notes_on_the_results": {"notes": ["By their coarse meshes of k-points, the list's energies can be several meV off.", "Spins are opposed in all of the Mn5–Mn6 pairs at 2.52 Å and in all of the Mn2–Mn4 pairs at 2.63 Å.", "This is the lowest state found from 83 collinear starts. The list's distances and energies, per Mn, are from rougher runs with fewer k-points, on one structure close to the final one. With the two compared states relaxed and with the full k-points, this state lies 131 meV per Mn below parallel spins. The order that is lowest in the list ends 6.3 meV per Mn above this one. The list leaves out further states, from −161 up.", "By our own fit to the orders' energies, the couplings compete. So a non-collinear order, which this search leaves out, may be lower."]}}